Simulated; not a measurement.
{"material": "P4₂/mnm TiO₂(100) on Pnma MgB₄(101)", "family": "junctions of semiconductors and insulators", "design": {"substrate": "MgB4", "film": "TiO2", "fit": 1}, "method": "One abrupt interface between two stoichiometric slabs in vacuum, at 0 K, with the film strained to the substrate. Indices are on the axes of each space group's standard setting. Each crystal was relaxed beforehand in r²SCAN+rVV10 in VASP. The learned potential PET-MAD ranked its faces and endings, and with D3 chose the arrangement, and but for magnetic metals and some other magnets set the film's thinning and inner displacements and each slab's far face, which DFT holds as they are. r²SCAN+rVV10 in our DFT code (PAW, 480 eV, dipole correction) relaxed up to 6 Å on each side of the interface, and the same atoms of each slab alone, for up to three pairs of endings. The values are those of the pair with the highest work of separation less the cost of its two cuts, which is the potential's less what the bare slabs gain in DFT. Band edges are those of the unstrained bulk crystals in HSE06, plus any spin–orbit shift from r²SCAN in VASP, lined up by the atoms' potentials in each slab's middle, and followed to the interface along any field there.", "check_against_measurements": {"summary": "The valence offsets were compared with published measurements on 103 pairs, whatever face was measured, and the conduction offsets on 40, many of them derived from measured gaps. They were 0.91 and 0.93 eV off (root mean square). Half of the valence offsets were within 0.38 eV, but 19 missed by over 1 eV, and the worst by 3.9 eV. Sorted afterwards, those with a face that is said to be made neutral by a partly filled plane, or with a warning of a field, did no better than predicting no change, and those with a gap of over 6 eV were about 1.2 eV off. The work and the dipole are unchecked. About a fifth of the library was added after this comparison: most of its magnets, ordered alloys and semimetals, every crystal of over 24 atoms, and those with Pr, Nd or a noble gas.", "properties": {"valence offset": {"bar": "missed, with a mean error in a change of 0.92 eV, against a bar of 0.35 and 1.76 for predicting no change", "least_change_taken_as_resolved": "0.95 eV"}, "conduction offset": {"bar": "missed, with a mean error in a change of 0.70 eV, against a bar of 0.35 and 1.42 for predicting no change", "least_change_taken_as_resolved": "0.95 eV"}}}, "warnings": ["Nothing tests how far the two crystals would react in time, or whether this interface could be grown. Other faces, endings or oxygen contents can give very different values."], "caution": "Some of these results are doubtful; see the notes after them.", "substrate": {"formula": "MgB4", "space_group": "Pnma", "lattice_lengths_A": [5.467, 4.377, 7.393], "face": "(101)", "cells_in_the_ending": 1, "outer_planes_before_relaxing": "MgB, Mg at 0.5 Å, B₃ at 1.0 Å, B₄ at 1.5 Å", "on_the_relaxed_bare_face": "each element's outermost atom lies at a depth of 0.0 Å for Mg and 0.2 Å for B", "hse06_gap_eV": 0.67, "r2scan_rvv10_gap_without_spin_orbit_coupling_eV": 0.44, "spin_orbit_coupling_included": false, "bare_ionisation_energy_eV": 2.86, "bare_electron_affinity_eV": 2.18}, "film": {"formula": "TiO2", "space_group": "P4_2/mnm", "lattice_lengths_A": [4.587, 4.587, 2.957], "face": "(100)", "cells_in_the_ending": 1, "outer_planes_before_relaxing": "O, Ti at 0.9 Å, O at 1.8 Å, O at 2.3 Å", "on_the_relaxed_bare_face": "each element's outermost atom lies at a depth of 0.0 Å for O and 0.9 Å for Ti", "note": "The lattice lengths are the unstrained crystal's, and the bare levels the strained film's.", "hse06_gap_eV": 3.37, "r2scan_rvv10_gap_without_spin_orbit_coupling_eV": 2.21, "spin_orbit_coupling_included": false, "bare_ionisation_energy_eV": 8.21, "bare_electron_affinity_eV": 4.84}, "fit": "3 cells of TiO₂(100) on 1 of MgB₄(101), with [010] along [010], in 40.2 Å² and 172 atoms; the film is strained by +3.6% and −4.6% in the plane and +1.0% along its normal", "values": {"valence_offset_eV": -3.24, "conduction_offset_eV": -0.54, "work_of_separation_J_per_m2": 1.69, "shortest_distance_across_A": 1.48, "interface_dipole_eV": 2.12, "alignment": "staggered (type II), with the lower conduction edge in TiO₂ and the higher valence edge in MgB₄"}, "standard_errors": {"valence_offset_eV": 0.2, "conduction_offset_eV": 0.2, "interface_dipole_eV": 0.2}, "definitions": {"valence_offset_eV": "The film's valence edge less the substrate's.", "conduction_offset_eV": "The film's conduction edge less the substrate's.", "work_of_separation_J_per_m2": "The energy to part the interface into two relaxed slabs, with the film still strained.", "shortest_distance_across_A": "The shortest distance between an atom of the substrate and one of the film.", "interface_dipole_eV": "How far joining raises the film's levels against the substrate's, from where a common vacuum level puts them.", "standard_errors": "Rough allowances for tied endings, a field in a slab, charge in r²SCAN's bands or a semimetal's gap on the k-mesh. They aren't statistical, and leave out the method's own error."}, "search": ["the learned potential PET-MAD, with D3's dispersion, relaxed 32 placings, and has a work of separation of 2.11 J/m² for this one", "MgB₄ ends, before relaxing and in one cell of its face, in MgB, Mg at 0.5 Å, B₃ at 1.0 Å, B₄ at 1.5 Å", "TiO₂ ends, before relaxing and in one cell of its face, in O, Ti at 0.9 Å, O at 1.8 Å, O at 2.3 Å"], "other_endings": [], "bonding": "shortest distance across 1.48 Å (O–B, the film's atom first); contacts within 1.17 times their covalent radii and 0.7 Å of both atoms' shortest: O–B 2.5 per nm² at 1.48 Å, O–Mg 7.5 per nm² at 1.95–2.16 Å", "structure": {"cell_A": [[4.377, 0.0, 0.0], [0.0, 9.195, 0.0], [0.0, 0.0, 53.76]], "symbols": "B Mg Mg B B B B B B B B B B B B B B Mg Mg B B Mg Mg B B B B B B B B B B B B B B Mg Mg B B Mg Mg B B B B B B B B B B B B B B Mg Mg B B Mg Mg B B B B B B B B B B B B B B Mg Mg B B Mg Mg B B B B B B B B B B B B B B Mg Mg B O Ti O O Ti O O Ti O O Ti O O Ti O O Ti O O Ti O O Ti O O Ti O O Ti O O Ti O O Ti O O Ti O O Ti O O Ti O O Ti O O Ti O O Ti O O Ti O O Ti O O Ti O O Ti O O Ti O O Ti O", "substrate_atoms": 100, "positions_from_the_learned_potential_A": [[1.1, 1.34, 6.61], [3.28, 8.07, 6.63], [1.05, 3.66, 6.53], [3.28, 4.79, 7.3], [4.1, 0.98, 7.34], [2.47, 0.98, 7.34], [1.09, 7.32, 7.55], [1.09, 9.06, 7.77], [4.12, 6.3, 7.84], [2.43, 6.3, 7.83], [0.25, 4.69, 8.51], [1.93, 4.69, 8.49], [3.28, 1.93, 8.67], [3.28, 3.66, 8.73], [0.26, 0.79, 9.09], [1.94, 0.79, 9.09], [1.09, 6.2, 9.06], [3.28, 7.73, 9.66], [1.1, 2.89, 9.94], [3.28, 0.85, 10.12], [1.09, 6.79, 10.71], [3.29, 4.77, 10.82], [1.09, 9.09, 11.22], [3.28, 1.47, 11.74], [4.12, 6.84, 11.75], [2.44, 6.84, 11.75], [1.09, 4.0, 12.06], [1.09, 5.73, 12.2], [4.12, 2.99, 12.3], [2.44, 2.99, 12.3], [0.25, 1.38, 12.93], [1.93, 1.38, 12.93], [3.28, 7.83, 13.04], [3.28, 0.37, 13.17], [0.25, 6.72, 13.48], [1.93, 6.72, 13.48], [1.09, 2.89, 13.5], [3.28, 4.47, 14.01], [1.09, 8.78, 14.4], [3.28, 6.78, 14.51], [1.09, 3.53, 15.11], [3.28, 1.53, 15.23], [1.09, 5.84, 15.62], [3.28, 7.42, 16.13], [4.12, 3.59, 16.15], [2.44, 3.59, 16.15], [1.09, 0.75, 16.45], [1.09, 2.48, 16.59], [4.12, 8.93, 16.7], [2.44, 8.93, 16.7], [0.25, 7.32, 17.32], [1.93, 7.32, 17.32], [3.28, 4.58, 17.43], [3.28, 6.31, 17.57], [0.25, 3.47, 17.87], [1.93, 3.47, 17.87], [1.09, 8.84, 17.89], [3.28, 1.22, 18.4], [1.09, 5.53, 18.8], [3.28, 3.53, 18.91], [1.09, 0.28, 19.51], [3.28, 7.47, 19.62], [1.09, 2.58, 20.02], [3.28, 4.17, 20.53], [4.12, 0.34, 20.54], [2.44, 0.34, 20.54], [1.09, 6.69, 20.85], [1.09, 8.43, 20.99], [4.12, 5.68, 21.1], [2.44, 5.68, 21.1], [0.25, 4.07, 21.72], [1.93, 4.07, 21.72], [3.28, 1.33, 21.83], [3.28, 3.06, 21.97], [0.25, 0.22, 22.27], [1.93, 0.22, 22.27], [1.09, 5.58, 22.29], [3.26, 7.2, 22.81], [1.12, 2.28, 23.26], [3.29, 0.31, 23.29], [1.09, 6.21, 23.91], [3.32, 4.24, 24.01], [1.05, 8.49, 24.49], [3.28, 0.99, 24.87], [4.12, 6.3, 24.96], [2.44, 6.28, 24.94], [1.08, 3.49, 25.36], [1.09, 5.22, 25.45], [4.1, 2.48, 25.56], [2.44, 2.46, 25.5], [0.25, 0.83, 26.16], [1.95, 0.83, 26.09], [3.28, 7.34, 26.12], [3.3, 9.03, 26.25], [0.27, 6.3, 26.74], [1.92, 6.23, 26.65], [1.09, 2.24, 26.56], [2.92, 3.95, 27.21], [1.79, 8.41, 27.86], [3.25, 6.28, 27.65], [0.66, 8.06, 47.23], [1.19, 0.39, 46.32], [2.37, 8.07, 45.53], [0.09, 0.4, 44.89], [3.43, 8.06, 44.03], [2.64, 0.4, 43.17], [0.46, 8.07, 42.6], [1.29, 0.4, 41.71], [2.16, 8.07, 40.82], [4.35, 0.4, 40.28], [3.47, 8.06, 39.39], [2.6, 0.39, 38.51], [0.41, 8.06, 37.97], [1.29, 0.4, 37.08], [2.16, 8.07, 36.19], [4.35, 0.4, 35.65], [3.47, 8.06, 34.76], [2.59, 0.4, 33.84], [0.37, 8.06, 33.2], [1.27, 0.42, 32.49], [2.26, 8.05, 31.59], [0.18, 0.45, 30.82], [3.52, 8.11, 30.36], [2.68, 0.34, 29.24], [0.66, 1.93, 47.23], [1.19, 3.46, 46.32], [2.37, 1.94, 45.53], [0.09, 3.47, 44.89], [3.43, 1.93, 44.03], [2.64, 3.47, 43.17], [0.46, 1.94, 42.6], [1.29, 3.46, 41.71], [2.16, 1.94, 40.82], [4.35, 3.47, 40.28], [3.47, 1.93, 39.39], [2.6, 3.46, 38.51], [0.41, 1.93, 37.97], [1.29, 3.46, 37.08], [2.16, 1.94, 36.19], [4.35, 3.47, 35.65], [3.47, 1.93, 34.76], [2.61, 3.47, 33.84], [0.4, 1.94, 33.25], [1.3, 3.46, 32.46], [2.26, 1.94, 31.52], [0.14, 3.46, 30.89], [3.33, 1.88, 30.08], [2.93, 3.43, 29.06], [0.66, 5.0, 47.23], [1.19, 6.52, 46.32], [2.37, 5.0, 45.53], [0.09, 6.53, 44.89], [3.43, 5.0, 44.03], [2.64, 6.53, 43.17], [0.46, 5.0, 42.6], [1.29, 6.53, 41.71], [2.16, 5.0, 40.82], [4.35, 6.53, 40.28], [3.47, 4.99, 39.39], [2.6, 6.52, 38.51], [0.41, 4.99, 37.97], [1.29, 6.53, 37.08], [2.16, 5.0, 36.19], [4.35, 6.53, 35.65], [3.47, 4.99, 34.76], [2.59, 6.52, 33.84], [0.41, 4.99, 33.24], [1.27, 6.51, 32.47], [2.27, 5.0, 31.48], [0.17, 6.5, 30.82], [3.56, 4.9, 30.24], [2.94, 6.89, 28.95]], "relaxed_positions_A": [[1.1, 1.34, 6.61], [3.28, 8.07, 6.63], [1.05, 3.66, 6.53], [3.28, 4.79, 7.3], [4.1, 0.98, 7.34], [2.47, 0.98, 7.34], [1.09, 7.32, 7.55], [1.09, 9.06, 7.77], [4.12, 6.3, 7.84], [2.43, 6.3, 7.83], [0.25, 4.69, 8.51], [1.93, 4.69, 8.49], [3.28, 1.93, 8.67], [3.28, 3.66, 8.73], [0.26, 0.79, 9.09], [1.94, 0.79, 9.09], [1.09, 6.2, 9.06], [3.28, 7.73, 9.66], [1.1, 2.89, 9.94], [3.28, 0.85, 10.12], [1.09, 6.79, 10.71], [3.29, 4.77, 10.82], [1.09, 9.09, 11.22], [3.28, 1.47, 11.74], [4.12, 6.84, 11.75], [2.44, 6.84, 11.75], [1.09, 4.0, 12.06], [1.09, 5.73, 12.2], [4.12, 2.99, 12.3], [2.44, 2.99, 12.3], [0.25, 1.38, 12.93], [1.93, 1.38, 12.93], [3.28, 7.83, 13.04], [3.28, 0.37, 13.17], [0.25, 6.72, 13.48], [1.93, 6.72, 13.48], [1.09, 2.89, 13.5], [3.28, 4.47, 14.01], [1.09, 8.78, 14.4], [3.28, 6.78, 14.51], [1.09, 3.53, 15.11], [3.28, 1.53, 15.23], [1.09, 5.84, 15.62], [3.28, 7.42, 16.13], [4.12, 3.59, 16.15], [2.44, 3.59, 16.15], [1.09, 0.75, 16.45], [1.09, 2.48, 16.59], [4.12, 8.93, 16.7], [2.44, 8.93, 16.7], [0.25, 7.32, 17.32], [1.93, 7.32, 17.32], [3.28, 4.58, 17.43], [3.28, 6.31, 17.57], [0.25, 3.47, 17.87], [1.93, 3.47, 17.87], [1.09, 8.84, 17.89], [3.28, 1.22, 18.4], [1.09, 5.53, 18.8], [3.28, 3.53, 18.91], [1.09, 0.28, 19.51], [3.28, 7.47, 19.62], [1.09, 2.58, 20.02], [3.28, 4.17, 20.53], [4.12, 0.34, 20.54], [2.44, 0.34, 20.54], [1.09, 6.69, 20.85], [1.09, 8.43, 20.99], [4.12, 5.68, 21.1], [2.44, 5.68, 21.1], [0.25, 4.07, 21.72], [1.93, 4.07, 21.72], [3.28, 1.33, 21.83], [3.28, 3.06, 21.97], [0.25, 0.22, 22.27], [1.93, 0.22, 22.27], [1.09, 5.58, 22.29], [3.26, 7.19, 22.81], [1.11, 2.27, 23.22], [3.29, 0.3, 23.29], [1.09, 6.22, 23.9], [3.31, 4.28, 24.0], [1.05, 8.47, 24.51], [3.3, 1.0, 24.88], [4.12, 6.31, 24.95], [2.44, 6.3, 24.92], [1.1, 3.51, 25.31], [1.09, 5.24, 25.43], [4.11, 2.5, 25.52], [2.47, 2.48, 25.47], [0.28, 0.82, 26.12], [1.96, 0.83, 26.07], [3.29, 7.33, 26.13], [3.32, 9.04, 26.26], [0.27, 6.31, 26.71], [1.92, 6.27, 26.62], [1.1, 2.24, 26.46], [2.87, 4.04, 27.2], [1.78, 8.41, 27.85], [3.24, 6.3, 27.64], [0.61, 8.08, 47.26], [1.14, 0.41, 46.35], [2.33, 8.08, 45.56], [0.05, 0.41, 44.92], [3.39, 8.08, 44.06], [2.59, 0.42, 43.2], [0.42, 8.08, 42.62], [1.24, 0.41, 41.74], [2.11, 8.08, 40.85], [4.3, 0.41, 40.31], [3.43, 8.07, 39.42], [2.56, 0.41, 38.53], [0.37, 8.07, 37.99], [1.24, 0.41, 37.1], [2.11, 8.08, 36.21], [4.3, 0.41, 35.67], [3.43, 8.07, 34.78], [2.53, 0.42, 33.89], [0.31, 8.08, 33.23], [1.23, 0.44, 32.51], [2.2, 8.06, 31.61], [0.11, 0.46, 30.83], [3.46, 8.14, 30.35], [2.59, 0.38, 29.27], [0.61, 1.95, 47.26], [1.14, 3.47, 46.35], [2.33, 1.95, 45.56], [0.05, 3.48, 44.92], [3.39, 1.95, 44.06], [2.59, 3.48, 43.2], [0.42, 1.95, 42.62], [1.24, 3.48, 41.74], [2.11, 1.95, 40.85], [4.3, 3.48, 40.31], [3.43, 1.94, 39.42], [2.56, 3.47, 38.53], [0.37, 1.94, 37.99], [1.24, 3.48, 37.1], [2.11, 1.95, 36.21], [4.3, 3.48, 35.67], [3.43, 1.94, 34.78], [2.55, 3.48, 33.89], [0.34, 1.95, 33.28], [1.26, 3.47, 32.49], [2.2, 1.97, 31.55], [0.06, 3.48, 30.91], [3.28, 1.91, 30.1], [2.85, 3.47, 29.06], [0.61, 5.01, 47.26], [1.14, 6.54, 46.35], [2.33, 5.02, 45.56], [0.05, 6.54, 44.92], [3.39, 5.01, 44.06], [2.59, 6.55, 43.2], [0.42, 5.01, 42.62], [1.24, 6.54, 41.74], [2.11, 5.02, 40.85], [4.3, 6.54, 40.31], [3.43, 5.01, 39.42], [2.56, 6.54, 38.53], [0.37, 5.01, 37.99], [1.24, 6.54, 37.1], [2.11, 5.02, 36.21], [4.3, 6.54, 35.67], [3.43, 5.01, 34.78], [2.53, 6.54, 33.89], [0.34, 5.01, 33.26], [1.23, 6.53, 32.51], [2.22, 5.01, 31.5], [0.1, 6.52, 30.83], [3.52, 4.93, 30.25], [2.93, 6.95, 28.94]], "largest_force_eV_per_A": 0.051}, "notes_on_the_results": {"warnings": ["The slab of TiO₂ carries a field, by which its levels are put 0.29 eV lower at the interface than in its middle. The values are less sure for that.", "In r²SCAN's narrower gaps the two crystals' bands overlap, so charge that passes between them may make the offsets too small."]}, "run_times": ["structure search with the learned potential PET-MAD and D3 (172 atoms): 400 s on 16 vCPUs (AMD EPYC).", "r²SCAN+rVV10 potentials and edges of a bulk crystal in our DFT code, 2 runs (6 to 20 atoms): 4 s each on 16 vCPUs (AMD EPYC).", "HSE06 band edges of a bulk crystal in our DFT code, 2 runs (6 to 20 atoms): 6 s each on 16 vCPUs (AMD EPYC).", "r²SCAN+rVV10 relaxation of a slab in our DFT code, 3 runs (72 to 172 atoms): 46 to 601 s each on 16 vCPUs (AMD EPYC, Intel Xeon).", "r²SCAN+rVV10 single point of a slab in our DFT code, 3 runs (72 to 172 atoms): 24 to 172 s each on 16 vCPUs (AMD EPYC, Intel Xeon)."]}